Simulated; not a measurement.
{"material": "amorphous Si₇₃Al₂₂Ti₅ oxynitride with 24% N", "family": "silicate, aluminate and oxynitride glasses", "design": {"Al": 22, "Mg": 0, "Sr": 0, "La": 0, "Y": 0, "Sc": 0, "Ta": 0, "Ti": 5, "nitrogen": 24}, "nominal_atomic_percent": {"Si": 27.16, "Al": 8.19, "Ti": 1.86, "O": 47.72, "N": 15.07}, "method": "One small cell of this glass, which a learned potential quenched from the melt. r²SCAN in the DFT code relaxed the atoms without spin, in a cell whose volume the potential had set, and HSE06 was run on the result. A gap lies between a cell's highest filled and lowest empty levels at Γ, so tail and defect states count. The formation energy is from the elements' crystals and O₂ and N₂ molecules, with no correction. The quench is many orders of magnitude faster than any real melt's, and the glass has no hydrogen or pores, so a deposited film may be denser or lighter. This composition may crystallise, unmix or lose nitrogen when it is really melted.", "check_against_measurements": "None of these values has been checked against measurements.", "atoms_in_the_cell": {"Al": 6, "N": 12, "O": 37, "Si": 21, "Ti": 2}, "shows_crystalline_order": false, "formation_energy_ev_per_atom": -2.447, "r2scan_gap_ev": 3.301, "hse06_gap_ev": 4.442, "relaxation": {"converged": true, "steps": 6, "energy_change_ev": -0.1, "largest_force_left_ev_per_angstrom": 0.028}, "structure_from_the_learned_potential": {"cubic_cell_side_angstrom": 10.041, "positions_angstrom": {"Al": [[2.833, 1.548, 6.695], [9.001, 5.317, 5.277], [4.562, 9.676, 2.169], [8.316, 2.112, 5.696], [7.477, 9.307, 1.069], [9.395, 2.827, 3.264]], "N": [[2.41, 7.773, 5.513], [5.64, 4.319, 6.508], [5.959, 3.094, 1.009], [4.991, 9.347, 5.508], [1.367, 3.929, 0.026], [5.234, 3.746, 3.701], [6.199, 4.997, 8.819], [5.466, 0.95, 3.016], [6.837, 5.763, 1.519], [7.479, 0.778, 10.006], [6.535, 1.919, 5.259], [8.258, 3.611, 0.051]], "O": [[7.508, 7.916, 10.031], [7.405, 9.521, 4.623], [5.918, 8.484, 1.916], [1.577, 2.663, 7.194], [0.582, 5.855, 5.209], [9.399, 5.987, 9.229], [9.19, 4.476, 2.386], [9.317, 6.73, 1.56], [6.195, 7.113, 6.827], [0.863, 2.571, 2.377], [4.572, 7.019, 0.31], [3.031, 1.943, 0.865], [9.895, 8.553, 9.827], [8.098, 6.217, 4.031], [6.687, 9.682, 7.617], [10.003, 8.916, 4.773], [8.989, 3.573, 4.893], [3.825, 3.666, 8.579], [7.751, 2.259, 2.454], [4.565, 6.294, 2.797], [3.928, 9.618, 0.396], [0.681, 8.988, 7.373], [6.024, 2.199, 8.284], [2.988, 4.206, 2.224], [2.288, 7.912, 9.295], [3.39, 9.109, 3.289], [9.252, 1.259, 4.326], [3.517, 0.984, 8.217], [8.432, 1.57, 7.353], [3.145, 5.246, 4.681], [3.948, 2.378, 5.702], [1.487, 0.346, 9.564], [8.169, 5.446, 6.777], [4.454, 8.447, 8.066], [2.285, 0.141, 5.61], [8.658, 9.457, 2.364], [2.239, 5.565, 7.182]], "Si": [[5.325, 3.128, 5.331], [7.199, 1.039, 8.283], [8.274, 5.851, 2.508], [6.06, 0.426, 4.602], [8.862, 9.739, 3.924], [5.527, 6.876, 1.635], [5.356, 3.668, 8.081], [6.642, 5.582, 7.197], [5.927, 2.572, 2.648], [3.008, 0.868, 9.716], [2.101, 6.068, 5.625], [3.858, 8.158, 9.499], [2.042, 3.146, 1.427], [1.09, 8.961, 8.941], [5.644, 8.631, 6.98], [3.966, 4.87, 3.338], [7.501, 2.259, 0.756], [6.74, 4.507, 0.301], [3.434, 9.002, 4.883], [8.968, 7.29, 0.034], [1.155, 8.898, 5.837]], "Ti": [[2.097, 4.042, 8.206], [9.753, 4.663, 0.431]]}}, "structure_relaxed_by_dft": {"cubic_cell_side_angstrom": 10.041, "positions_angstrom": {"Al": [[2.838, 1.583, 6.699], [8.996, 5.336, 5.275], [4.553, 9.68, 2.171], [8.333, 2.121, 5.713], [7.488, 9.322, 1.083], [9.384, 2.83, 3.27]], "N": [[2.416, 7.774, 5.513], [5.642, 4.309, 6.513], [5.959, 3.085, 0.995], [4.99, 9.363, 5.516], [1.352, 3.969, 0.039], [5.253, 3.743, 3.698], [6.197, 4.983, 8.815], [5.491, 0.937, 3.006], [6.837, 5.759, 1.514], [7.503, 0.775, 10.008], [6.56, 1.922, 5.25], [8.258, 3.615, 0.04]], "O": [[7.494, 7.93, 0.007], [7.407, 9.51, 4.631], [5.909, 8.477, 1.932], [1.598, 2.724, 7.202], [0.592, 5.851, 5.185], [9.372, 5.983, 9.217], [9.178, 4.468, 2.391], [9.313, 6.684, 1.537], [6.186, 7.115, 6.811], [0.852, 2.571, 2.372], [4.569, 7.016, 0.305], [3.021, 1.954, 0.861], [9.868, 8.542, 9.811], [8.086, 6.225, 4.026], [6.704, 9.669, 7.62], [9.996, 8.901, 4.789], [8.965, 3.585, 4.888], [3.823, 3.633, 8.564], [7.75, 2.265, 2.44], [4.551, 6.288, 2.776], [3.913, 9.622, 0.396], [0.687, 8.989, 7.383], [6.039, 2.182, 8.266], [2.988, 4.189, 2.232], [2.28, 7.91, 9.281], [3.379, 9.134, 3.301], [9.262, 1.257, 4.335], [3.487, 0.972, 8.219], [8.45, 1.561, 7.362], [3.164, 5.24, 4.674], [3.972, 2.361, 5.696], [1.459, 0.347, 9.594], [8.16, 5.452, 6.773], [4.456, 8.443, 8.064], [2.283, 0.143, 5.621], [8.665, 9.448, 2.384], [2.263, 5.564, 7.164]], "Si": [[5.343, 3.125, 5.329], [7.219, 1.03, 8.28], [8.269, 5.833, 2.517], [6.076, 0.427, 4.606], [8.861, 9.741, 3.949], [5.527, 6.872, 1.627], [5.368, 3.648, 8.082], [6.632, 5.582, 7.19], [5.944, 2.569, 2.647], [2.979, 0.872, 9.715], [2.11, 6.061, 5.609], [3.852, 8.156, 9.49], [2.02, 3.157, 1.423], [1.077, 8.96, 8.955], [5.649, 8.632, 6.979], [3.974, 4.859, 3.33], [7.512, 2.265, 0.744], [6.743, 4.509, 0.302], [3.435, 9.018, 4.897], [8.944, 7.279, 0.027], [1.163, 8.9, 5.85]], "Ti": [[2.122, 4.08, 8.215], [9.738, 4.687, 0.453]]}}, "run_times": ["a learned potential's quench at 7 K/ps in LAMMPS, 4 melts to a run, 4 runs (398 to 403 atoms): 4,906 to 4,981 s each on 4 vCPUs (AMD EPYC).", "a learned potential's quench of 6 small cells in LAMMPS (78 atoms): 267 s on 4 vCPUs (AMD EPYC).", "r²SCAN relaxation, 6 runs (78 atoms): 17 to 61 s each on 16 vCPUs (AMD EPYC, Intel Xeon).", "r²SCAN single point, 6 runs (78 atoms): 6 to 9 s each on 16 vCPUs (AMD EPYC, Intel Xeon).", "HSE06 single point, 6 runs (78 atoms): 12 to 44 s each on 16 vCPUs (AMD EPYC, Intel Xeon)."]}